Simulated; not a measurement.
{"material": "Cmcm Gd₃NbO₇(010) on Pbca HfO₂(010)", "family": "junctions of semiconductors and insulators", "design": {"substrate": "HfO2 Pbca", "film": "Gd3NbO7", "fit": 1}, "method": "One abrupt interface between two stoichiometric slabs in vacuum, at 0 K, with the film strained to the substrate. Indices are on the axes of each space group's standard setting. Each crystal was relaxed beforehand in r²SCAN+rVV10 in VASP. The learned potential PET-MAD ranked its faces and endings, and with D3 chose the arrangement, and but for magnetic metals and some other magnets set the film's thinning and inner displacements and each slab's far face, which DFT holds as they are. r²SCAN+rVV10 in our DFT code (PAW, 480 eV, dipole correction) relaxed up to 6 Å on each side of the interface, and the same atoms of each slab alone, for up to three pairs of endings. The values are those of the pair with the highest work of separation less the cost of its two cuts, which is the potential's less what the bare slabs gain in DFT. Band edges are those of the unstrained bulk crystals in HSE06, plus any spin–orbit shift from r²SCAN in VASP, lined up by the atoms' potentials in each slab's middle, and followed to the interface along any field there.", "check_against_measurements": {"summary": "The valence offsets were compared with published measurements on 103 pairs, whatever face was measured, and the conduction offsets on 40, many of them derived from measured gaps. They were 0.91 and 0.93 eV off (root mean square). Half of the valence offsets were within 0.38 eV, but 19 missed by over 1 eV, and the worst by 3.9 eV. Sorted afterwards, those with a face that is said to be made neutral by a partly filled plane, or with a warning of a field, did no better than predicting no change, and those with a gap of over 6 eV were about 1.2 eV off. The work and the dipole are unchecked. About a fifth of the library was added after this comparison: most of its magnets, ordered alloys and semimetals, every crystal of over 24 atoms, and those with Pr, Nd or a noble gas.", "properties": {"valence offset": {"bar": "missed, with a mean error in a change of 0.92 eV, against a bar of 0.35 and 1.76 for predicting no change", "least_change_taken_as_resolved": "0.95 eV"}, "conduction offset": {"bar": "missed, with a mean error in a change of 0.70 eV, against a bar of 0.35 and 1.42 for predicting no change", "least_change_taken_as_resolved": "0.95 eV"}}}, "known_limit": "Where our DFT code holds a lanthanide's 4f shell in the core, it uses pslibrary's PAW files with an added f projector. That projector was set by agreement with VASP, so a repeat in VASP isn't wholly independent.", "warnings": ["The 4f electrons of Gd are held in the core, as for a trivalent atom, by pslibrary's PAW files with an added f projector that was set by agreement with VASP.", "Nothing tests how far the two crystals would react in time, or whether this interface could be grown. Other faces, endings or oxygen contents can give very different values."], "caution": "Some of these results are doubtful; see the notes after them.", "substrate": {"formula": "HfO2", "space_group": "Pbca", "lattice_lengths_A": [5.037, 9.968, 5.214], "face": "(010)", "cells_in_the_ending": 1, "outer_planes_before_relaxing": "O₂, Hf₂ at 0.9 Å, O₂ at 1.8 Å, O₂ at 2.3 Å", "on_the_relaxed_bare_face": "each element's outermost atom lies at a depth of 0.0 Å for O and 1.0 Å for Hf", "hse06_gap_eV": 6.01, "r2scan_rvv10_gap_without_spin_orbit_coupling_eV": 4.88, "spin_orbit_coupling_included": true, "bare_ionisation_energy_eV": 8.65, "bare_electron_affinity_eV": 2.64}, "film": {"formula": "Gd3NbO7", "space_group": "Cmcm", "lattice_lengths_A": [7.429, 10.543, 7.512], "face": "(010)", "cells_in_the_ending": 1, "outer_planes_before_relaxing": "O, Gd₂ at 1.4 Å, O₅ at 2.5 Å (the cut goes through a plane of O₆, and leaves it partly filled, with O)", "on_the_relaxed_bare_face": "each element's outermost atom lies at a depth of 0.0 Å for O, 1.4 Å for Gd and 3.6 Å for Nb", "note": "The lattice lengths are the unstrained crystal's, and the bare levels the strained film's.", "hse06_gap_eV": 4.26, "r2scan_rvv10_gap_without_spin_orbit_coupling_eV": 3.24, "spin_orbit_coupling_included": true, "bare_ionisation_energy_eV": 6.77, "bare_electron_affinity_eV": 2.51}, "fit": "1 cell of Gd₃NbO₇(010) on 2 of HfO₂(010), with [001] along [10-1], in 52.5 Å² and 184 atoms; the film is strained by −1.2% and −4.7% in the plane and +2.1% along its normal", "values": {"valence_offset_eV": 2.34, "conduction_offset_eV": 0.59, "work_of_separation_J_per_m2": 1.85, "shortest_distance_across_A": 1.99, "interface_dipole_eV": 0.46, "alignment": "staggered (type II), with the lower conduction edge in HfO₂ and the higher valence edge in Gd₃NbO₇"}, "standard_errors": {}, "definitions": {"valence_offset_eV": "The film's valence edge less the substrate's.", "conduction_offset_eV": "The film's conduction edge less the substrate's.", "work_of_separation_J_per_m2": "The energy to part the interface into two relaxed slabs, with the film still strained.", "shortest_distance_across_A": "The shortest distance between an atom of the substrate and one of the film.", "interface_dipole_eV": "How far joining raises the film's levels against the substrate's, from where a common vacuum level puts them."}, "search": ["the learned potential PET-MAD, with D3's dispersion, relaxed 32 placings, and has a work of separation of 1.92 J/m² for this one", "HfO₂ ends, before relaxing and in one cell of its face, in O₂, Hf₂ at 0.9 Å, O₂ at 1.8 Å, O₂ at 2.3 Å", "Gd₃NbO₇ ends, before relaxing and in one cell of its face, in O, Gd₂ at 1.4 Å, O₅ at 2.5 Å (the cut goes through a plane of O₆, and leaves it partly filled, with O)", "the potential has no spin, and was given Y in place of Gd"], "other_endings": [], "bonding": "shortest distance across 1.99 Å (O–Hf, the film's atom first); contacts within 1.17 times their covalent radii and 0.7 Å of both atoms' shortest: O–Hf 1.9 per nm² at 1.99 Å, Gd–O 7.6 per nm² at 2.36–2.87 Å", "structure": {"cell_A": [[5.037, 5.214, 0.0], [-5.037, 5.214, 0.0], [0.0, 0.0, 57.6]], "symbols": "O O Hf Hf O O O O Hf Hf O O O O Hf Hf O O O O Hf Hf O O O O Hf Hf O O O O Hf Hf O O O O Hf Hf O O O O Hf Hf O O O O Hf Hf O O O O Hf Hf O O O O Hf Hf O O O O Hf Hf O O O O Hf Hf O O O O Hf Hf O O O O Hf Hf O O O O Hf Hf O O O Gd Gd O O O O O O Gd Gd Nb Nb O O O O O O O Gd Gd Gd Gd O O O O O O O Gd Gd Nb Nb O O O O O O O Gd Gd Gd Gd O O O O O O O Gd Gd Nb Nb O O O O O O O Gd Gd Gd Gd O O O O O O O Gd Gd Nb Nb O O O O O O Gd Gd O", "substrate_atoms": 96, "positions_from_the_learned_potential_A": [[-0.46, 9.62, 7.22], [2.06, 3.42, 7.22], [-1.35, 8.16, 8.23], [1.17, 4.88, 8.23], [-2.55, 6.41, 9.03], [-0.03, 1.41, 9.04], [2.56, 3.92, 9.65], [0.04, 9.11, 9.65], [1.27, 2.38, 10.48], [-1.25, 5.45, 10.48], [0.63, 0.66, 11.43], [-1.88, 7.16, 11.43], [3.17, 4.57, 12.24], [0.65, 3.25, 12.24], [-1.23, 8.0, 13.18], [1.29, 5.03, 13.18], [-0.01, 6.46, 14.1], [-2.53, 6.58, 14.1], [0.01, 3.97, 14.56], [2.53, 3.85, 14.56], [1.23, 2.42, 15.48], [-1.29, 5.4, 15.48], [-3.18, 5.86, 16.41], [-0.66, 7.18, 16.41], [4.37, 4.57, 17.23], [1.86, 3.25, 17.23], [-1.29, 8.0, 18.17], [1.23, 5.03, 18.17], [-2.51, 6.46, 19.08], [0.01, 1.36, 19.08], [2.51, 3.97, 19.55], [-0.01, 9.06, 19.55], [1.29, 2.42, 20.46], [-1.23, 5.4, 20.46], [-4.39, 5.88, 21.41], [-1.88, 7.18, 21.43], [3.17, 4.57, 22.26], [0.63, 3.27, 22.26], [-1.21, 8.0, 23.17], [1.26, 5.02, 23.17], [-0.02, 6.44, 23.99], [-2.52, 6.52, 24.07], [0.0, 3.94, 24.77], [2.53, 3.8, 24.65], [1.21, 2.28, 25.4], [-1.28, 5.52, 25.47], [-2.78, 6.29, 26.59], [-0.26, 6.82, 26.49], [-0.46, 4.41, 7.22], [-2.98, 3.42, 7.22], [-1.35, 2.94, 8.23], [-3.86, 4.88, 8.23], [2.49, 6.41, 9.03], [-0.03, 6.62, 9.04], [-2.48, 3.92, 9.65], [0.04, 3.9, 9.65], [1.27, 7.59, 10.48], [3.79, 5.45, 10.48], [0.63, 5.87, 11.43], [3.15, 7.16, 11.43], [-1.86, 4.57, 12.24], [0.65, 8.46, 12.24], [-1.23, 2.79, 13.18], [-3.75, 5.03, 13.18], [-0.01, 1.24, 14.1], [2.51, 6.58, 14.1], [0.01, 9.19, 14.56], [-2.51, 3.85, 14.56], [1.23, 7.64, 15.48], [3.75, 5.4, 15.48], [1.86, 5.86, 16.41], [-0.66, 1.96, 16.41], [-0.66, 4.57, 17.23], [1.86, 8.47, 17.23], [-1.29, 2.79, 18.17], [-3.81, 5.03, 18.17], [2.53, 6.46, 19.08], [0.01, 6.58, 19.08], [-2.53, 3.97, 19.55], [-0.01, 3.85, 19.55], [1.29, 7.64, 20.46], [3.81, 5.4, 20.46], [0.66, 5.85, 21.41], [3.15, 7.16, 21.42], [-1.88, 4.55, 22.17], [0.61, 8.47, 22.21], [-1.25, 2.82, 23.14], [-3.75, 4.96, 23.15], [0.01, 1.29, 24.04], [2.53, 6.53, 24.08], [0.03, 9.18, 24.65], [-2.51, 3.84, 24.42], [1.33, 7.57, 25.64], [3.71, 5.44, 25.34], [2.34, 6.06, 26.6], [-0.21, 1.42, 26.62], [2.34, 3.63, 50.38], [1.22, 4.76, 49.06], [-1.56, 7.73, 49.06], [-0.17, 6.24, 48.26], [2.68, 6.14, 48.03], [-0.19, 3.36, 47.98], [-0.15, 9.13, 47.98], [-3.02, 6.35, 48.03], [2.35, 3.64, 47.47], [-1.49, 5.14, 46.72], [1.15, 7.35, 46.72], [0.98, 2.34, 46.85], [3.72, 4.94, 46.85], [-0.17, 1.03, 45.98], [-0.71, 9.01, 45.38], [-2.78, 6.63, 45.45], [2.44, 5.86, 45.45], [0.36, 3.48, 45.38], [-2.69, 3.64, 45.58], [-0.17, 6.25, 45.36], [-4.05, 5.03, 44.3], [-1.33, 2.25, 44.3], [-1.39, 7.47, 43.94], [1.04, 5.02, 43.94], [-0.17, 1.03, 42.9], [2.35, 3.64, 42.83], [0.28, 8.75, 42.77], [-2.61, 5.82, 42.75], [2.26, 6.68, 42.75], [-0.63, 3.74, 42.77], [-0.17, 6.24, 42.21], [1.08, 2.34, 41.44], [3.6, 4.94, 41.44], [-1.43, 4.94, 41.44], [1.09, 7.55, 41.44], [-2.69, 3.64, 40.67], [1.89, 6.34, 40.12], [-0.26, 4.06, 40.13], [-0.09, 8.42, 40.13], [-2.23, 6.15, 40.11], [-0.17, 1.03, 40.06], [2.35, 3.64, 39.98], [-1.52, 2.43, 38.95], [-3.86, 4.85, 38.94], [1.18, 4.84, 38.56], [-1.52, 7.64, 38.56], [-2.69, 3.64, 37.52], [-0.17, 6.24, 37.45], [2.8, 6.15, 37.39], [-0.09, 3.21, 37.37], [-0.26, 9.28, 37.37], [-3.15, 6.34, 37.38], [2.35, 3.64, 36.83], [-1.43, 4.94, 36.06], [1.09, 7.55, 36.06], [1.09, 2.34, 36.06], [3.6, 4.94, 36.06], [-0.17, 1.03, 35.29], [-0.63, 8.95, 34.74], [-2.78, 6.67, 34.75], [2.43, 5.82, 34.75], [0.28, 3.54, 34.73], [-2.69, 3.64, 34.67], [-0.17, 6.24, 34.6], [-3.99, 5.01, 33.56], [-1.4, 2.27, 33.55], [-1.33, 7.43, 33.17], [0.99, 5.06, 33.16], [-0.18, 1.02, 32.23], [2.35, 3.64, 31.99], [0.29, 8.73, 32.06], [-2.59, 5.83, 32.08], [2.23, 6.67, 32.09], [-0.61, 3.73, 31.99], [-0.18, 6.25, 31.42], [1.15, 2.11, 30.9], [3.54, 5.14, 30.86], [-1.26, 4.87, 30.52], [0.92, 7.64, 30.55], [-2.71, 3.66, 29.89], [1.98, 6.32, 29.54], [-0.22, 3.94, 29.28], [-0.2, 8.63, 29.42], [-2.33, 6.21, 29.52], [-0.18, 1.04, 29.45], [-1.64, 2.22, 28.32], [-3.75, 5.11, 28.32], [-2.86, 3.56, 26.99]], "relaxed_positions_A": [[-0.46, 9.62, 7.22], [2.06, 3.42, 7.22], [-1.35, 8.16, 8.23], [1.17, 4.88, 8.23], [-2.55, 6.41, 9.03], [-0.03, 1.41, 9.04], [2.56, 3.92, 9.65], [0.04, 9.11, 9.65], [1.27, 2.38, 10.48], [-1.25, 5.45, 10.48], [0.63, 0.66, 11.43], [-1.88, 7.16, 11.43], [3.17, 4.57, 12.24], [0.65, 3.25, 12.24], [-1.23, 8.0, 13.18], [1.29, 5.03, 13.18], [-0.01, 6.46, 14.1], [-2.53, 6.58, 14.1], [0.01, 3.97, 14.56], [2.53, 3.85, 14.56], [1.23, 2.42, 15.48], [-1.29, 5.4, 15.48], [-3.18, 5.86, 16.41], [-0.66, 7.18, 16.41], [4.37, 4.57, 17.23], [1.86, 3.25, 17.23], [-1.29, 8.0, 18.17], [1.23, 5.03, 18.17], [-2.51, 6.46, 19.08], [0.01, 1.36, 19.08], [2.51, 3.97, 19.55], [-0.01, 9.06, 19.55], [1.29, 2.42, 20.46], [-1.23, 5.4, 20.46], [-4.38, 5.87, 21.39], [-1.86, 7.18, 21.42], [3.19, 4.57, 22.25], [0.65, 3.27, 22.25], [-1.21, 7.99, 23.18], [1.26, 5.01, 23.17], [-0.02, 6.43, 23.98], [-2.51, 6.51, 24.06], [-0.01, 3.95, 24.72], [2.52, 3.8, 24.62], [1.21, 2.29, 25.38], [-1.3, 5.5, 25.49], [-2.82, 6.28, 26.57], [-0.29, 6.84, 26.46], [-0.46, 4.41, 7.22], [-2.98, 3.42, 7.22], [-1.35, 2.94, 8.23], [-3.86, 4.88, 8.23], [2.49, 6.41, 9.03], [-0.03, 6.62, 9.04], [-2.48, 3.92, 9.65], [0.04, 3.9, 9.65], [1.27, 7.59, 10.48], [3.79, 5.45, 10.48], [0.63, 5.87, 11.43], [3.15, 7.16, 11.43], [-1.86, 4.57, 12.24], [0.65, 8.46, 12.24], [-1.23, 2.79, 13.18], [-3.75, 5.03, 13.18], [-0.01, 1.24, 14.1], [2.51, 6.58, 14.1], [0.01, 9.19, 14.56], [-2.51, 3.85, 14.56], [1.23, 7.64, 15.48], [3.75, 5.4, 15.48], [1.86, 5.86, 16.41], [-0.66, 1.96, 16.41], [-0.66, 4.57, 17.23], [1.86, 8.47, 17.23], [-1.29, 2.79, 18.17], [-3.81, 5.03, 18.17], [2.53, 6.46, 19.08], [0.01, 6.58, 19.08], [-2.53, 3.97, 19.55], [-0.01, 3.85, 19.55], [1.29, 7.64, 20.46], [3.81, 5.4, 20.46], [0.68, 5.84, 21.39], [3.17, 7.17, 21.4], [-1.87, 4.56, 22.16], [0.62, 8.46, 22.2], [-1.25, 2.82, 23.13], [-3.75, 4.96, 23.14], [0.02, 1.28, 24.02], [2.54, 6.53, 24.07], [0.02, 9.18, 24.63], [-2.52, 3.82, 24.39], [1.34, 7.57, 25.63], [3.72, 5.46, 25.35], [2.3, 6.03, 26.58], [-0.26, 1.5, 26.58], [2.32, 3.66, 50.51], [1.2, 4.79, 49.19], [-1.59, 7.75, 49.19], [-0.19, 6.27, 48.39], [2.65, 6.16, 48.16], [-0.22, 3.38, 48.12], [-0.17, 9.16, 48.11], [-3.04, 6.37, 48.16], [2.32, 3.66, 47.6], [-1.51, 5.16, 46.85], [1.12, 7.37, 46.85], [0.96, 2.36, 46.98], [3.69, 4.97, 46.98], [-0.2, 1.06, 46.12], [-0.73, 9.03, 45.51], [-2.81, 6.66, 45.58], [2.42, 5.89, 45.58], [0.34, 3.51, 45.51], [-2.72, 3.66, 45.71], [-0.2, 6.27, 45.5], [-4.07, 5.05, 44.44], [-1.36, 2.27, 44.44], [-1.41, 7.49, 44.07], [1.02, 5.05, 44.07], [-0.2, 1.05, 43.04], [2.32, 3.66, 42.96], [0.26, 8.78, 42.9], [-2.63, 5.84, 42.89], [2.23, 6.7, 42.89], [-0.66, 3.76, 42.9], [-0.2, 6.27, 42.35], [1.06, 2.36, 41.58], [3.58, 4.96, 41.58], [-1.46, 4.97, 41.57], [1.06, 7.57, 41.57], [-2.71, 3.66, 40.81], [1.86, 6.36, 40.25], [-0.28, 4.09, 40.26], [-0.11, 8.45, 40.26], [-2.26, 6.17, 40.25], [-0.2, 1.05, 40.19], [2.32, 3.66, 40.11], [-1.55, 2.45, 39.08], [-3.89, 4.87, 39.08], [1.15, 4.87, 38.69], [-1.55, 7.67, 38.69], [-2.72, 3.66, 37.65], [-0.2, 6.27, 37.58], [2.78, 6.17, 37.52], [-0.11, 3.23, 37.5], [-0.28, 9.31, 37.5], [-3.18, 6.37, 37.52], [2.32, 3.66, 36.96], [-1.46, 4.97, 36.19], [1.06, 7.57, 36.19], [1.06, 2.36, 36.19], [3.58, 4.97, 36.19], [-0.2, 1.05, 35.42], [-0.66, 8.97, 34.87], [-2.8, 6.7, 34.88], [2.41, 5.84, 34.88], [0.26, 3.56, 34.86], [-2.72, 3.66, 34.81], [-0.2, 6.27, 34.73], [-4.03, 5.04, 33.7], [-1.41, 2.28, 33.7], [-1.36, 7.45, 33.28], [0.97, 5.09, 33.28], [-0.2, 1.06, 32.28], [2.32, 3.66, 32.09], [0.26, 8.76, 32.13], [-2.61, 5.8, 32.14], [2.21, 6.73, 32.15], [-0.65, 3.77, 32.11], [-0.2, 6.27, 31.5], [1.08, 2.21, 30.92], [3.55, 5.12, 30.93], [-1.33, 4.91, 30.67], [0.93, 7.64, 30.66], [-2.73, 3.68, 29.93], [1.96, 6.33, 29.6], [-0.22, 3.93, 29.46], [-0.21, 8.62, 29.51], [-2.36, 6.23, 29.58], [-0.2, 1.04, 29.47], [-1.65, 2.26, 28.38], [-3.76, 5.09, 28.38], [-2.82, 3.58, 26.92]], "largest_force_eV_per_A": 0.039}, "notes_on_the_results": {"warnings": ["In the slab of Gd₃NbO₇, the elements' potentials have shifted from the bulk's by amounts that differ by 0.31 eV, and their mean places its edges.", "Gd₃NbO₇'s bare levels, and so the dipole, are those of its partly filled plane, and may be far from a real surface's. So may the line-up, where the crystals hardly bond."]}, "run_times": ["structure search with the learned potential PET-MAD and D3 (184 atoms): 381 s on 16 vCPUs (Intel Xeon).", "r²SCAN+rVV10 potentials and edges of a bulk crystal in our DFT code (24 atoms): 12 s on 16 vCPUs (Intel Xeon).", "HSE06 band edges of a bulk crystal in our DFT code (24 atoms): 25 s on 60 vCPUs (AMD EPYC).", "r²SCAN+rVV10 potentials and edges of a bulk crystal in our DFT code (22 atoms): 8 s on 16 vCPUs (AMD EPYC).", "HSE06 band edges of a bulk crystal in our DFT code (22 atoms): 48 s on 60 vCPUs (AMD EPYC).", "r²SCAN+rVV10 relaxation of a slab in our DFT code, 3 runs (88 to 184 atoms): 546 to 3,650 s each on 16 vCPUs (Intel Xeon).", "r²SCAN+rVV10 single point of a slab in our DFT code, 2 runs (88 to 184 atoms): 224 to 2,453 s each on 16 vCPUs (AMD EPYC, Intel Xeon).", "r²SCAN+rVV10 relaxation of a slab in our DFT code (96 atoms): 50 s on 16 vCPUs (AMD EPYC).", "r²SCAN+rVV10 single point of a slab in our DFT code (96 atoms): 191 s on 16 vCPUs (Intel Xeon)."]}